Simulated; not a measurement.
{"series": "Diffusion of P in place of Al, with one Al vacancy, along grain boundaries of IrAl (CsCl type)", "what_changes": "the boundary", "about": "These values are gathered from the members' own records, and the series may have further members that aren't given here. A pair of members is compared in the methods that have both. The methods disagree on it if two put it in opposite orders, each by more than any stated margin, and it's otherwise too close to tell if one is within that margin. Signs are counted likewise. A percentage is null where the mean size is within the margin. Agreement between methods doesn't show that they're right.", "quantities": [{"quantity": "migration barrier in the easiest direction, in eV", "methods_and_checks": ["r²SCAN forms and saddles in the DFT code, from a learned potential's search, with the other methods as single points on those structures, scaled to their own lattices. They're at 0 K, with one defect in a small periodic cell. Each migration barrier counts from the lowest state in its own cell, so a boundary that binds the mover can have a higher one than the crystal and still carry more. A migration barrier leaves out the cost of forming the defect. Antisites weren't sought beside a guest, while one of the host's own defects stands for any small group that was found with that atom less or more. Too few measurements could be compared to pass or fail our migration barriers in conducting compounds. The mean error of r²SCAN was 1.56 eV for 3 loosely measured activation energies of guests in films of TiN (205% of their size, with all of ours too high). Such measurements disagree widely, and a film may have open gaps between its grains."], "members": [{"member": "Σ3 (112)[1-10] symmetric tilt boundary", "r²SCAN": 2.92, "PBEsol": 2.67, "RPBE": 2.49}, {"member": "Σ5 (310)[001] symmetric tilt boundary", "PBEsol": 1.59, "RPBE": 1.4}, {"member": "Σ3 (111)[1-10] symmetric tilt boundary", "r²SCAN": 1.81, "PBEsol": 1.93, "RPBE": 1.57}]}, {"quantity": "segregation energy of the lowest state, in eV (negative where it's bound)", "methods_and_checks": ["r²SCAN forms and saddles in the DFT code, from a learned potential's search, with the other methods as single points on those structures, scaled to their own lattices. They're at 0 K, with one defect in a small periodic cell. Each migration barrier counts from the lowest state in its own cell, so a boundary that binds the mover can have a higher one than the crystal and still carry more. A migration barrier leaves out the cost of forming the defect. Antisites weren't sought beside a guest, while one of the host's own defects stands for any small group that was found with that atom less or more. Too few measurements could be compared to pass or fail our migration barriers in conducting compounds. The mean error of r²SCAN was 1.56 eV for 3 loosely measured activation energies of guests in films of TiN (205% of their size, with all of ours too high). Such measurements disagree widely, and a film may have open gaps between its grains. "], "members": [{"member": "Σ3 (112)[1-10] symmetric tilt boundary", "r²SCAN": -1.11, "PBEsol": -0.73, "RPBE": -0.78}, {"member": "Σ5 (310)[001] symmetric tilt boundary"}, {"member": "Σ3 (111)[1-10] symmetric tilt boundary"}]}, {"quantity": "migration barrier in the easiest direction less the perfect crystal's, in eV", "methods_and_checks": ["r²SCAN forms and saddles in the DFT code, from a learned potential's search, with the other methods as single points on those structures, scaled to their own lattices. They're at 0 K, with one defect in a small periodic cell. Each migration barrier counts from the lowest state in its own cell, so a boundary that binds the mover can have a higher one than the crystal and still carry more. A migration barrier leaves out the cost of forming the defect. Antisites weren't sought beside a guest, while one of the host's own defects stands for any small group that was found with that atom less or more. Too few measurements could be compared to pass or fail our migration barriers in conducting compounds. The mean error of r²SCAN was 1.56 eV for 3 loosely measured activation energies of guests in films of TiN (205% of their size, with all of ours too high). Such measurements disagree widely, and a film may have open gaps between its grains."], "members": [{"member": "Σ3 (112)[1-10] symmetric tilt boundary", "r²SCAN": 0.29, "PBEsol": 0.11, "RPBE": 0.17}, {"member": "Σ5 (310)[001] symmetric tilt boundary", "r²SCAN": -1.09, "PBEsol": -0.97, "RPBE": -0.91}, {"member": "Σ3 (111)[1-10] symmetric tilt boundary"}]}, {"quantity": "activation energy of that mover's dilute flux in the easiest direction less the perfect crystal's, in eV (with the segregation energy counted)", "methods_and_checks": ["r²SCAN forms and saddles in the DFT code, from a learned potential's search, with the other methods as single points on those structures, scaled to their own lattices. They're at 0 K, with one defect in a small periodic cell. Each migration barrier counts from the lowest state in its own cell, so a boundary that binds the mover can have a higher one than the crystal and still carry more. A migration barrier leaves out the cost of forming the defect. Antisites weren't sought beside a guest, while one of the host's own defects stands for any small group that was found with that atom less or more. Too few measurements could be compared to pass or fail our migration barriers in conducting compounds. The mean error of r²SCAN was 1.56 eV for 3 loosely measured activation energies of guests in films of TiN (205% of their size, with all of ours too high). Such measurements disagree widely, and a film may have open gaps between its grains. "], "members": [{"member": "Σ3 (112)[1-10] symmetric tilt boundary", "PBEsol": -0.62, "RPBE": -0.61}, {"member": "Σ5 (310)[001] symmetric tilt boundary", "r²SCAN": -2.81, "PBEsol": -2.51, "RPBE": -2.41}, {"member": "Σ3 (111)[1-10] symmetric tilt boundary"}]}]}